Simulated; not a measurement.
{"series": "Ordered monolayers: R = pentafluorophenyl; bare monoclinic WO₃(001); 3.69 molecules per nm²", "what_changes": "the head", "about": "These values are gathered from the members' own records, and the series may have further members that aren't given here. A pair of members is compared in the methods that have both. The methods disagree on it if two put it in opposite orders, each by more than any stated margin, and it's otherwise too close to tell if one is within that margin. Signs are counted likewise. A percentage is null where the mean size is within the margin. Agreement between methods doesn't show that they're right.", "quantities": [{"quantity": "the energy of the equation, per molecule, in eV", "methods_and_checks": ["Plane-wave PAW DFT in VASP 6.6.1, at 0 K with no vibrations. rev-vdW-DF2 relaxed the structures, and r²SCAN+rVV10, optB88-vdW and BEEF-vdW are single points on those. These calculations missed our marks against measured monolayers, as their changes of work function are off by 69 to 87%, mostly too negative, and their energies are unchecked. A second, harder search of 55 random layers found a packing over 0.1 eV lower for 3 of them, by up to 0.3 eV (16%). It moved their changes of work function, which depend strongly on the packing, by about 0.14 eV (12%) on average, and by up to 1.6 eV."], "members": [{"member": "R–COOH → RCOO* + H*", "note": "Protons moved as it relaxed. In each cell the molecules have given none to the face, where by the equation they give 2. The values are of the relaxed structure.", "rev-vdW-DF2": -1.44, "r²SCAN+rVV10": -1.63, "optB88-vdW": -1.76, "BEEF-vdW": -1.07}, {"member": "R–PO(OH)₂ → RPO₃H* + H*", "note": "Protons moved as it relaxed. In each cell the molecules have given none to the face, where by the equation they give 2. The values are of the relaxed structure.", "rev-vdW-DF2": -2.18, "r²SCAN+rVV10": -2.42, "optB88-vdW": -2.54, "BEEF-vdW": -1.54}, {"member": "R–SH → RS* + H*", "note": "Protons moved as it relaxed. In each cell the molecules have given none to the face, where by the equation they give 2. The values are of the relaxed structure.", "rev-vdW-DF2": -0.91, "r²SCAN+rVV10": -1.07, "optB88-vdW": -1.2, "BEEF-vdW": -0.63}], "agreement": {"margin": 0.1, "all methods": {"on_each_member's_sign": {"agree": 3, "disagree": 0}, "on_each_pair's_order": {"agree": 3, "disagree": 0}}, "r²SCAN+rVV10 against rev-vdW-DF2": {"on_each_member's_sign": {"agree": 3, "disagree": 0}, "on_each_pair's_order": {"agree": 3, "disagree": 0}, "mean_difference": -0.197, "mean_absolute_difference_as_percent_of_the_mean_size": 13.0, "mean_absolute_difference_in_changes_between_members_as_percent_of_their_mean_size": 6.3}, "optB88-vdW against rev-vdW-DF2": {"on_each_member's_sign": {"agree": 3, "disagree": 0}, "on_each_pair's_order": {"agree": 3, "disagree": 0}, "mean_difference": -0.323, "mean_absolute_difference_as_percent_of_the_mean_size": 21.4, "mean_absolute_difference_in_changes_between_members_as_percent_of_their_mean_size": 5.5}, "BEEF-vdW against rev-vdW-DF2": {"on_each_member's_sign": {"agree": 3, "disagree": 0}, "on_each_pair's_order": {"agree": 3, "disagree": 0}, "mean_difference": 0.43, "mean_absolute_difference_as_percent_of_the_mean_size": 28.5, "mean_absolute_difference_in_changes_between_members_as_percent_of_their_mean_size": 28.3}}}, {"quantity": "the change of work function, in eV", "methods_and_checks": ["Plane-wave PAW DFT in VASP 6.6.1, at 0 K with no vibrations. rev-vdW-DF2 relaxed the structures, and r²SCAN+rVV10, optB88-vdW and BEEF-vdW are single points on those. These calculations missed our marks against measured monolayers, as their changes of work function are off by 69 to 87%, mostly too negative, and their energies are unchecked. A second, harder search of 55 random layers found a packing over 0.1 eV lower for 3 of them, by up to 0.3 eV (16%). It moved their changes of work function, which depend strongly on the packing, by about 0.14 eV (12%) on average, and by up to 1.6 eV."], "members": [{"member": "R–COOH → RCOO* + H*", "note": "Protons moved as it relaxed. In each cell the molecules have given none to the face, where by the equation they give 2. The values are of the relaxed structure.", "rev-vdW-DF2": -1.0, "r²SCAN+rVV10": -1.05, "optB88-vdW": -0.99, "BEEF-vdW": -0.96}, {"member": "R–PO(OH)₂ → RPO₃H* + H*", "note": "Protons moved as it relaxed. In each cell the molecules have given none to the face, where by the equation they give 2. The values are of the relaxed structure.", "rev-vdW-DF2": -0.56, "r²SCAN+rVV10": -0.58, "optB88-vdW": -0.55, "BEEF-vdW": -0.52}, {"member": "R–SH → RS* + H*", "note": "Protons moved as it relaxed. In each cell the molecules have given none to the face, where by the equation they give 2. The values are of the relaxed structure.", "rev-vdW-DF2": -0.21, "r²SCAN+rVV10": -0.24, "optB88-vdW": -0.19, "BEEF-vdW": -0.15}], "agreement": {"margin": 0.3, "all methods": {"on_each_member's_sign": {"agree": 2, "disagree": 0, "too_close_to_tell": 1}, "on_each_pair's_order": {"agree": 3, "disagree": 0}}, "r²SCAN+rVV10 against rev-vdW-DF2": {"on_each_member's_sign": {"agree": 2, "disagree": 0, "too_close_to_tell": 1}, "on_each_pair's_order": {"agree": 3, "disagree": 0}, "mean_difference": -0.0333, "mean_absolute_difference_as_percent_of_the_mean_size": 5.6, "mean_absolute_difference_in_changes_between_members_as_percent_of_their_mean_size": 3.8}, "optB88-vdW against rev-vdW-DF2": {"on_each_member's_sign": {"agree": 2, "disagree": 0, "too_close_to_tell": 1}, "on_each_pair's_order": {"agree": 3, "disagree": 0}, "mean_difference": 0.0133, "mean_absolute_difference_as_percent_of_the_mean_size": 2.3, "mean_absolute_difference_in_changes_between_members_as_percent_of_their_mean_size": 1.3}, "BEEF-vdW against rev-vdW-DF2": {"on_each_member's_sign": {"agree": 2, "disagree": 0, "too_close_to_tell": 1}, "on_each_pair's_order": {"agree": 3, "disagree": 0}, "mean_difference": 0.0467, "mean_absolute_difference_as_percent_of_the_mean_size": 7.9, "mean_absolute_difference_in_changes_between_members_as_percent_of_their_mean_size": 2.5}}}]}